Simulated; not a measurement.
{"formula": "S4At2O15", "space_group": "P1", "property": "relaxed structure and formation energy", "method": {"name": "r²SCAN+rVV10", "program": "our DFT code", "known_error": "On layered crystals in our tests, it missed measured formation enthalpies by 0.08 eV per atom and volumes by 1.9% on average."}, "notes": ["The values with spin–orbit coupling rest on a further run, with no atom moved. All the others leave it out. In our tests on six compounds, our DFT code and VASP differed by 0.01 eV per atom on average in the coupling's effect on the formation energy.", "The hull is built from a list of measured and predicted phases of these elements, in the same method. Most of those were relaxed by a learned potential and then loosely by DFT, which in a few left the potential's cell as it was.", "A label such as S1 counts that element's sites, in the structure's order.", "Our list of phases has no other structure of this formula, so none was compared.", "Nearly all the compounds of At from which the hull is built are copies of like elements' compounds, so a missing competing phase is likelier than usual.", "Spin–orbit coupling, left out unless a result names it, is strong in At. In our r²SCAN tests it raised four astatides' formation energies by 0.2 eV per At atom, lowered KAtF₄'s by as much, and narrowed the astatides' gaps by up to 0.9 eV.", "Astatine has no stable isotope, so this crystal is radioactive.", "The gap in r²SCAN+rVV10 is typically 20 to 30% too narrow, by our tests."], "structure": {"cell": {"a": 5.308, "b": 6.642, "c": 9.104, "alpha": 96.43, "beta": 95.76, "gamma": 108.38}, "sites": [["S", "1a", 0, 0, 0], ["S", "1a", 0.1677, 0.5301, 0.6278], ["S", "1a", 0.5632, 0.0468, 0.4004], ["S", "1a", 0.8325, 0.5576, 0.0443], ["At", "1a", 0.2995, 0.0472, 0.7167], ["At", "1a", 0.5068, 0.5369, 0.3273], ["O", "1a", 0.0503, 0.0749, 0.1564], ["O", "1a", 0.0872, 0.5479, 0.0165], ["O", "1a", 0.1575, 0.4894, 0.4601], ["O", "1a", 0.248, 0.9686, 0.9449], ["O", "1a", 0.2955, 0.3923, 0.699], ["O", "1a", 0.3196, 0.0476, 0.4737], ["O", "1a", 0.3834, 0.755, 0.6802], ["O", "1a", 0.467, 0.8409, 0.2851], ["O", "1a", 0.5883, 0.3872, 0.9904], ["O", "1a", 0.6132, 0.2207, 0.3077], ["O", "1a", 0.7852, 0.052, 0.5051], ["O", "1a", 0.7805, 0.7564, 0.9733], ["O", "1a", 0.8531, 0.6275, 0.2142], ["O", "1a", 0.8754, 0.1009, 0.8982], ["O", "1a", 0.9098, 0.524, 0.6636]], "relaxed_in": "r²SCAN+rVV10", "before_relaxation": {"source": "a guess, made by putting other elements into another crystal's structure, with its cell estimated from like compounds, by learned potentials and a fit to DFT's volumes", "space_group": "P1", "cell": {"a": 5.5, "b": 6.725, "c": 9.172, "alpha": 95.79, "beta": 94.68, "gamma": 109.01}, "sites": [["S", "1a", 0, 0, 0], ["S", "1a", 0.1622, 0.5292, 0.6283], ["S", "1a", 0.5743, 0.0433, 0.4058], ["S", "1a", 0.8295, 0.5596, 0.0504], ["At", "1a", 0.3028, 0.0368, 0.7173], ["At", "1a", 0.5081, 0.5379, 0.3336], ["O", "1a", 0.0531, 0.0749, 0.1535], ["O", "1a", 0.0762, 0.5488, 0.026], ["O", "1a", 0.1647, 0.5299, 0.4643], ["O", "1a", 0.2397, 0.9672, 0.9442], ["O", "1a", 0.2783, 0.3798, 0.68], ["O", "1a", 0.3368, 0.0471, 0.4778], ["O", "1a", 0.3748, 0.7447, 0.7014], ["O", "1a", 0.4759, 0.8403, 0.2897], ["O", "1a", 0.5935, 0.3932, 0.9973], ["O", "1a", 0.6324, 0.2186, 0.3164], ["O", "1a", 0.779, 0.0357, 0.5083], ["O", "1a", 0.788, 0.7583, 0.9779], ["O", "1a", 0.8441, 0.6291, 0.2174], ["O", "1a", 0.881, 0.0977, 0.8989], ["O", "1a", 0.9118, 0.519, 0.6651]]}}, "values": {"formation_energy_eV_per_atom": -1.081, "energy_above_hull_meV_per_atom": 0, "band_gap_eV": 2.34, "gap_is_direct": false, "least_direct_gap_eV": 2.51, "density_g_per_cm3": 4.37, "volume_Å3_per_atom": 14.26, "magnetic_order": "none", "formation_energy_with_spin_orbit_eV_per_atom": -1.112, "band_gap_with_spin_orbit_eV": 2.64, "least_direct_gap_with_spin_orbit_eV": 2.8, "dimensions_of_bonding": 2, "is_polar": true, "nearest_neighbours_Å": {"S–O": 1.42, "At–O": 2.12}, "neighbours": {"S1, S2, S3 and S4": "4 O at 1.42 to 1.64 Å", "At1 and At2": "4 O at 2.12 to 2.33 Å", "O1, O2, O9, O11, O14 and O15": "1 S at 1.42 to 1.43 Å", "O3, O4, O5, O6, O7, O8, O10 and O13": "1 S at 1.47 to 1.56 Å and 1 At at 2.12 to 2.33 Å (S–O–At 114 to 148°)", "O12": "2 S at 1.62 and 1.64 Å (124° apart)"}, "lowest_mixture_of_other_formulas": [{"formula": "S5At2O18", "space_group": "C2/c", "share_of_atoms": 0.893, "formation_energy_eV_per_atom": -1.091, "structure_is_by_analogy": true}, {"formula": "SAt2O6", "space_group": "C2/c", "share_of_atoms": 0.107, "formation_energy_eV_per_atom": -0.822, "structure_is_by_analogy": true}], "energy_above_that_mixture_meV_per_atom": -18}, "notes_on_the_results": {"notes": ["DFT reaches this structure both by itself and after a learned potential has taken the relaxation's first steps. No distortion of lower symmetry was looked for, except any that an order of spins or orbitals brings, so the crystal may be unstable against one.", "Through their 4 O, S1 and S4 each share corners with 1 S (S–O–S 124°) and 1 At. Through their 4 O, S2 and S3 each share corners with 3 At. Through its 4 O, each At shares corners with 4 S.", "The strongest bonds, judged by their lengths, form layers, and the shortest contact between those is O–O at 2.75 Å.", "The formation energy is relative to orthorhombic S₈, solid At₂ (a calculated form, as the solid has never been made) and O₂ molecules.", "No moments survive from a start with parallel spins.", "The band gap is indirect, from the zone-boundary point k = (0.5, 0, 0) to the zone-boundary point k = (0, 0.5, −0.5). The least direct gap lies at the zone-boundary point k = (0.5, −0.5, 0). Here k is in the reciprocal axes of the conventional cell."]}, "run_times": {"relaxation_and_ground_state": ["The learned potential PET-MAD, first guess at the structure, which DFT may not use (21 atoms): 16 s on 4 vCPUs (Intel Xeon).", "Our DFT code, r²SCAN+rVV10 single point, 2 runs (21 atoms, 30 k-points, spin-polarised): 56 to 59 s each on 16 vCPUs (Intel Xeon).", "Our DFT code, r²SCAN+rVV10 single point (21 atoms, 24 k-points): 25 s on 4 vCPUs (AMD EPYC).", "Our DFT code, r²SCAN+rVV10 relaxation, unconverged (21 atoms, 30 k-points, 30 steps): 3.1 min on 16 vCPUs (AMD EPYC).", "Our DFT code, r²SCAN+rVV10 relaxation, 4 runs (21 atoms): from 36 s (24 k-points, 7 steps) to 1.8 min (30 k-points, 9 steps) on 16 vCPUs, summing to 5.2 min.", "Our DFT code, r²SCAN+rVV10 single point with band energies, 3 runs (21 atoms, 40 k-points): from 14 s (bands at 30 k-points) to 50 s (bands at 130 k-points) on 16 vCPUs, summing to 88 s.", "Our DFT code, r²SCAN+rVV10+SOC single point with band energies, 2 runs (21 atoms, 24 k-points): 1.9 min (bands at 13 k-points) and 18 min (with a search for the band edges over many further k-points) on 16 vCPUs (Intel Xeon).", "Together these used 8.4 vCPU-hours."]}}